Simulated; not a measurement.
{"property": "local vibrational modes of a defect", "host": "α-quartz SiO₂", "formula": "SiO2", "defect": "C on a site of Si paired with Hf on a site of Si", "symbol": "C_Si–Hf_Si", "charge": "0", "space_group_of_the_host": "P3_221", "series": ["Local modes of C on a site of Si paired with another defect, in α-quartz SiO₂", "Local modes of C_Si–Hf_Si in α-quartz SiO₂, by charge", "Local modes of C_Si–Hf_Si(0) across hosts"], "method": "Every value is calculated by DFT, and not measured, in the plane-wave PAW program VASP 6.6.1, and is in the meta-GGA r²SCAN unless it's under another method's name. The cell has 72 sites, on the lattice of r²SCAN in our DFT code, with one mean-value k-point, a cutoff of 500 eV and the PAW files C_GW_new, Hf_sv_GW, O_GW_new and Si. Each run began with a rough one in PBEsol. The form and spin that it starts from were the lowest at this charge in HSE06, in a search of many sites, shapes and spins in our DFT code, on an earlier build, in which this charge is stable for some Fermi levels. That leaves out states whose carrier spreads into the host's bands. Such a search misses a lower form in about 4% of cases. r²SCAN relaxed that start, and moved the light atom (C#1) by ±0.02 Å along three axes. The other force constants began as the perfect supercell's in r²SCAN, with guessed springs for new bonds. Those that a local mode needs were then calculated, by further moves along it, until at least 95% of it lay along calculated moves. That analysis is by our own code. To compare methods, the screened hybrid HSE06 and the GGAs PBEsol and RPBE were each set to relax the defect in that cell, and to move it there along the highest of those modes, up to three (only the highest of a degenerate set), allowing for a small change in their shape. All keep that one lattice. Each method's own would change its values. There is no dispersion term, spin–orbit coupling, temperature or zero-point expansion of the lattice.", "lab_check": "For modes of heavier atoms, r²SCAN passed a check against 45 measured lines in semiconductors, with none in an oxide. It found no mode for one. Its harmonic values of the rest were 2.0% off on average and 9% at worst, and its changes between defects in one host were 8% off, with the right sign in 269 of the 270 that were over 3%. HSE06 was about 2% off, and PBEsol and RPBE 3 to 4% too low. Over both H and heavier atoms, 45 isotope shifts were 4.6% off. Most of the measured lines were read in abstracts, reviews and tables, and no mode in a gap of the host's bands was among them.", "known_error": "In 95 defects in oxides, nitrides and other crystals with wide gaps, a cell of about twice this size changed local modes by 0.5% on average and 2.6% at most, but for one that relaxed otherwise. A 2×2×2 k-mesh changed those of about 120 defects by 0.2% on average and 3% at most. Harder PAW files at 950 eV changed 115 defects' modes by 0.5% on average and 7% at most. Moving every atom changed three defects' by at most 0.2%. A mode near a band's edge can count as local in one cell and not in another, and one can be missed if it's weakly localised, above all in a gap, or if it lies mostly on a displaced neighbour. Under 1,000 cm⁻¹ HSE06's values, which come from its forces, are now and then rough. ", "definitions": "A local mode here lies outside the perfect crystal's phonon bands (over 1% above their top, or in a gap and 2.5% clear of them), and has at least 30% of its kinetic energy on the light atoms and their neighbours. The defect's other atoms may have modes of their own, which are given apart, and only where they were calculated and lie over 2% above the bands. The point group is that of the atoms within about 3 Å of the defect, to 0.05 Å. Modes that it makes degenerate are given as one, at their mean, since the cell's shape and its k-points can split them, and can lower the point group too. Wavenumbers are harmonic unless they're called anharmonic, and are for each element's commonest isotope. Whether a mode shows in infrared absorption or Raman scattering isn't calculated. A light atom's force constants and own wavenumbers are with every other atom held, along its three principal axes, and aren't lines of a spectrum. Its quartiles are those of the wavenumbers among which its kinetic energy along that axis is shared once all atoms move. Inside the host's bands these are rough, since they rest mostly on the perfect crystal's force constants, and are no sharp lines. A small v is a vacancy.", "notes": ["In the search r²SCAN preferred a somewhat different structure, so in r²SCAN this one may be metastable.", "RPBE has no value for a mode that may mix strongly with others in that method, or that it found unstable."], "structure_in_r²SCAN": {"shape": "One C lies 0.31 Å from a 4-fold site of Si, with 4 O at 1.36 to 1.42 Å. One Hf lies 0.31 Å from a 4-fold site of Si, with 4 O at 1.91 to 1.96 Å. Those two atoms are 3.05 Å apart.", "point_group": "C1", "atoms_Å": {"C#1": "0.000 0.000 0.000", "O#2": "-0.159 -0.897 -1.005", "O#3": "-0.687 -0.424 1.134", "O#4": "-0.441 1.251 -0.431", "O#5": "1.376 0.101 0.341", "Hf#6": "1.018 -2.264 -1.776", "O#7": "2.136 -3.095 -0.460", "O#8": "2.192 -1.681 -3.187", "Si#9": "-1.251 1.755 -1.776", "Si#10": "2.407 -0.338 1.550", "Si#11": "-2.241 -0.312 1.633"}, "largest_force_left_eV/Å": 0.009}, "electrons_in_r²SCAN": {"net_spin_μB": 0, "least_gap_within_one_spin_at_the_k_point_eV": 6.8, "energies_of_other_net_spins_above_it_unrelaxed_eV": {"2 μB": 6.92}}, "top_of_the_host's_phonon_bands_in_r²SCAN": "1226 cm⁻¹, from the force constants of a perfect cell of 144 sites. Those lack the long-range field of the longest longitudinal optical waves, which may lie higher, or in a gap. Without that field a gap among the optical bands can also close, and a mode in it then isn't listed.", "local_modes": [{"r²SCAN_wavenumber_cm⁻¹": 1033, "degeneracy": 1, "lies": "in the gap between the host's phonon bands, from 861 to 1062 cm⁻¹", "shares_of_its_kinetic_energy": {"C#1": 0.34, "O#7": 0.12, "O#8": 0.12, "O#3": 0.05, "O#2": 0.03, "O#4": 0.03}, "moves_for_a_longest_of_1": {"C#1": "-0.12 0.62 0.78", "O#2": "-0.08 -0.14 -0.21", "O#3": "0.20 0.00 -0.25", "O#4": "0.09 -0.22 0.02", "O#5": "-0.10 -0.03 -0.11", "O#7": "0.23 -0.40 0.23", "O#8": "0.21 0.38 -0.26", "Si#9": "0.02 0.04 -0.05", "Si#11": "-0.08 -0.07 0.01"}, "changes_of_bonds_with_those_moves": {"C#1–O#2": 1.23, "C#1–O#3": -0.81, "C#1–O#4": -0.59, "C#1–O#5": -0.24}, "direction_of_C#1's_move": "39° from the c axis", "isotopes_in_r²SCAN": [{"change": "¹³C in place of ¹²C at C#1", "wavenumber_cm⁻¹": 1018, "shift_cm⁻¹": -15.2}], "by_method_cm⁻¹": {"r²SCAN": 1033, "HSE06": 1063, "PBEsol": 1017, "RPBE": 998}, "methods'_range_as_%_of_their_mean": 6.3}, {"r²SCAN_wavenumber_cm⁻¹": 1010, "degeneracy": 1, "lies": "in the gap between the host's phonon bands, from 861 to 1062 cm⁻¹", "shares_of_its_kinetic_energy": {"C#1": 0.38, "O#8": 0.13, "O#4": 0.07, "O#7": 0.06, "O#3": 0.04}, "moves_for_a_longest_of_1": {"C#1": "-0.06 -0.76 0.64", "O#2": "-0.01 0.11 -0.05", "O#3": "0.12 0.11 -0.24", "O#4": "-0.11 0.30 -0.20", "O#5": "0.06 0.07 -0.03", "O#7": "0.15 -0.26 0.15", "O#8": "-0.22 -0.39 0.27", "Si#11": "0.00 -0.06 0.03"}, "changes_of_bonds_with_those_moves": {"C#1–O#3": -1.08, "C#1–O#4": 1.23}, "direction_of_C#1's_move": "50° from the c axis", "isotopes_in_r²SCAN": [{"change": "¹³C in place of ¹²C at C#1", "no_value": "It then mixes with other modes, or no longer counts as local."}], "by_method_cm⁻¹": {"r²SCAN": 1010, "HSE06": 1057, "PBEsol": 995}, "methods'_range_as_%_of_their_mean": 6.1}, {"r²SCAN_wavenumber_cm⁻¹": 964, "degeneracy": 1, "lies": "in the gap between the host's phonon bands, from 861 to 1062 cm⁻¹", "shares_of_its_kinetic_energy": {"C#1": 0.47, "O#5": 0.15, "O#3": 0.13, "Si#9": 0.03, "O#2": 0.03, "O#4": 0.02}, "moves_for_a_longest_of_1": {"C#1": "-0.95 0.10 -0.30", "O#2": "0.16 -0.11 0.05", "O#3": "0.44 -0.04 -0.10", "O#4": "-0.02 0.14 -0.11", "O#5": "0.40 -0.07 0.28", "O#8": "-0.02 -0.05 0.03", "Si#9": "0.08 -0.09 0.10", "Si#10": "-0.04 0.00 -0.04", "Si#11": "-0.13 0.00 0.00"}, "changes_of_bonds_with_those_moves": {"C#1–O#2": -0.25, "C#1–O#3": -0.48, "C#1–O#4": -0.32, "C#1–O#5": 1.43}, "direction_of_C#1's_move": "72° from the c axis", "isotopes_in_r²SCAN": [{"change": "¹³C in place of ¹²C at C#1", "wavenumber_cm⁻¹": 950, "shift_cm⁻¹": -14.5}], "by_method_cm⁻¹": {"r²SCAN": 964, "HSE06": 1013, "PBEsol": 953, "RPBE": 916}, "methods'_range_as_%_of_their_mean": 10.1}, {"r²SCAN_wavenumber_cm⁻¹": 933, "degeneracy": 1, "lies": "in the gap between the host's phonon bands, from 861 to 1062 cm⁻¹", "shares_of_its_kinetic_energy": {"C#1": 0.26, "O#3": 0.21, "Si#11": 0.15, "O#4": 0.12, "O#5": 0.09, "Si#10": 0.05, "O#2": 0.04, "Si#9": 0.03}, "moves_for_a_longest_of_1": {"C#1": "-0.95 -0.28 0.16", "O#2": "0.32 0.01 -0.17", "O#3": "-0.64 0.10 0.42", "O#4": "0.44 -0.18 0.33", "O#5": "-0.08 0.25 -0.44", "Si#9": "-0.11 0.05 -0.18", "Si#10": "0.16 -0.10 0.21", "Si#11": "0.44 -0.03 -0.23"}, "changes_of_bonds_with_those_moves": {"C#1–O#4": -0.4, "C#1–O#5": 0.73}, "direction_of_C#1's_move": "81° from the c axis", "isotopes_in_r²SCAN": [{"change": "¹³C in place of ¹²C at C#1", "wavenumber_cm⁻¹": 919, "shift_cm⁻¹": -14.1}]}, {"r²SCAN_wavenumber_cm⁻¹": 893, "degeneracy": 1, "lies": "in the gap between the host's phonon bands, from 861 to 1062 cm⁻¹, but so near them that the longest longitudinal optical waves, which the cell lacks, may reach it", "motion": "It's mostly a motion of other atoms, with under a tenth of its kinetic energy on C#1.", "shares_of_its_kinetic_energy": {"O#5": 0.33, "O#4": 0.26, "Si#10": 0.14, "Si#9": 0.14, "O#2": 0.03, "O#3": 0.03, "C#1": 0.03}, "moves_for_a_longest_of_1": {"C#1": "0.13 -0.23 0.18", "O#2": "-0.26 0.14 -0.06", "O#3": "-0.15 0.18 -0.18", "O#4": "0.31 -0.54 0.63", "O#5": "0.81 -0.02 0.59", "Si#9": "-0.24 0.21 -0.37", "Si#10": "-0.35 0.10 -0.34", "Si#11": "0.04 -0.04 0.03"}, "changes_of_bonds_with_those_moves": {"C#1–O#3": -0.28, "C#1–O#4": -0.48, "C#1–O#5": 0.76}, "isotopes_in_r²SCAN": [{"change": "¹³C in place of ¹²C at C#1", "wavenumber_cm⁻¹": 892, "shift_cm⁻¹": -1.2}]}], "light_atoms_in_r²SCAN": [{"atom": "C#1", "neighbours_Å": {"O#2": 1.356, "O#3": 1.392, "O#4": 1.395, "O#5": 1.421}, "principal_axes": [{"axis": "-0.18 0.58 0.79", "force_constant_eV/Å²": 43.9, "own_wavenumber_cm⁻¹": 998, "quartiles_cm⁻¹": [850, 1030, 1160]}, {"axis": "-0.08 0.80 -0.60", "force_constant_eV/Å²": 39.2, "own_wavenumber_cm⁻¹": 943, "quartiles_cm⁻¹": [930, 1010, 1010]}, {"axis": "0.98 0.17 0.09", "force_constant_eV/Å²": 35.8, "own_wavenumber_cm⁻¹": 901, "quartiles_cm⁻¹": [930, 960, 960]}]}], "bonds_by_method_Å": {"mean from C#1 to O#2, O#3 and O#4": {"r²SCAN": 1.381, "HSE06": 1.375, "PBEsol": 1.384, "RPBE": 1.394}}, "host_crystal": {"primitive_cell_Å": ["4.9192 0.0000 0.0000", "-2.4596 4.2602 0.0000", "0.0000 0.0000 5.4160"], "supercell_matrices": {"72 sites": [[-1, -2, -1], [1, 2, -1], [2, 0, -1]]}}, "run_times": ["r²SCAN relaxation, force constants and local modes, in VASP, in the small cell (72 atoms): 3,146 s on 16 vCPUs (AMD EPYC).", "HSE06 relaxation and displacements, in VASP, in the small cell (72 atoms): 3,849 s on 16 vCPUs (AMD EPYC).", "PBEsol relaxation and displacements, in VASP, in the small cell (72 atoms): 514 s on 16 vCPUs (AMD EPYC).", "RPBE relaxation and displacements, in VASP, in the small cell (72 atoms): 582 s on 16 vCPUs (AMD EPYC).", "r²SCAN single point at another spin, in VASP, in the small cell (72 atoms): 202 s on 16 vCPUs (AMD EPYC)."]}